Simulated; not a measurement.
{"property": "binding of a point defect to a dislocation", "host": "W", "host_structure": "bcc", "dislocation": "1/2⟨111⟩ edge dislocation", "burgers_vector": "1/2⟨111⟩, 2.73 Å long", "line": "⟨112⟩", "glide_plane": "{110}", "defect": "Sb in place of W", "series": ["Substitutes for W, and its vacancy, at the 1/2⟨111⟩ edge dislocation in W, by defect", "Sb in place of W at the dislocations of W, by dislocation", "Substitutional Sb at the 1/2⟨111⟩ edge dislocation in bcc elements, by host"], "definition": "The defect's energy in the perfect crystal less that at its best place found at the core, each over the same cell without it, so that a positive value means attraction. The defect is defined by the atoms added and removed, and may take any shape.", "cell": "A periodic cell of 609 atoms, 7.7 Å long along the line, has two straight dislocations of opposite sign. Each lies 24 Å from the nearest other, and the cell was strained to cancel its mean normal stresses across the line, which leaves shear stresses of up to 0.2 GPa. One dislocation takes the defect.", "method": "Plane-wave PAW DFT in our DFT code, at 0 K, with no vibrations or spin–orbit coupling. Every run has a cutoff of 330 eV (the middle of its fade, and below the program's default for many elements), with our DFT code's larger frozen core for W, and Gaussian smearing of 0.25 eV. PBEsol relaxed the structures, at its own lattice. The values in r²SCAN and RPBE are single points on those, scaled to each one's own volume. Each supercell's energy follows our DFT code's search for lower electronic states, magnetic ones included. The reference is a perfect supercell of 216 atoms with the same length along the line. Forces are under 0.02 eV/Å, with the atoms over 11 Å across the line from the defect held, on a 1×1×2 k-mesh that is shifted by a quarter step. Half-shifted meshes of 2×2×8 and 3×3×8 in the two cells, run from the same moments with no new search, change PBEsol's binding by +0.16 eV, which is added to each method's value. They also decide between places within 0.08 eV.", "search": "At the core the learned potential PET-MAD made 48 relaxations, from unlike sites and from random leaps. DFT relaxed 5 structures: the lowest of those and some sites picked for their strain or bonding. The perfect crystal was searched likewise, with 1 in DFT.", "known_errors": "This kind of calculation narrowly missed its check against measurements. r²SCAN gave 9 of 13 bindings within a factor of 1.5 (median error 18%), while H in Al, N in Fe, O in Ta and Ag in Al were 36 to 70% too weak. Differences between like cases had 13 of 16 signs right, but a median error of 53%, where 50% was allowed. That covers only the hosts Al, Fe, Ni, Cu, Ag, Ta and W. In a test with embedded-atom potentials, this cell bound a vacancy 6% more strongly in W and 2% more strongly in Fe than a cell over twice as wide. In 5 DFT repeats, a line at least half as long again changed the binding by 0.015 eV (3%) on average. In 11 random cases, a search twice as wide and from another seed changed none by over 0.03 eV (3%). On nine bindings in Al, Cu, Mo and W, eight of them in smaller cells, r²SCAN in VASP differed by 0.012 eV (2%) on average, and by at most 0.035 eV (9%). On 27 in Al, Nb and Ta it differed by 0.029 eV (4%) on average, and most for Fe, whose moments differed too: by 0.12 eV (14%) in Ta, and by 0.23 eV in Nb, where our DFT code found no binding. In 58 tests of r²SCAN, PBEsol and RPBE on small cells, these settings gave forces within 0.5% of those at 600 eV with the default cores.", "binding_energy_eV": {"PBEsol": 1.79, "r²SCAN": 1.89, "RPBE": 1.82}, "agreement": "All find attraction. They span 0.10 eV, or 5% of their mean size.", "by_place": {"about": "PBEsol's binding at each unlike place that it relaxed, on the relaxations' mesh, plus the finer meshes' change of the best place's binding. So the other rows can be 0.1 eV off.", "columns": ["x from the core's middle (Å)", "y", "the clean site's volume (% over the crystal's)", "nearest atoms", "binding (eV)"], "rows": [[0.3, 1.8, 16.7, "12 W at 2.74–3.42 Å", 1.79], [-0.7, 1.8, 16.0, "12 W at 2.73–3.41 Å", 1.75], [-1.0, -0.5, -2.9, "12 W at 2.57–3.21 Å", 0.57], [-4.7, -14.0, -0.1, "14 W at 2.78–3.18 Å", -0.01, "between the dislocations"], [-0.2, -2.9, -5.0, "14 W at 2.66–3.14 Å", -0.2]]}, "structures_in_PBEsol": {"about": "Of the main states. Atoms are given in Å from the guest, with z along the line, and at the core y normal to {110}. The crystal's nearest neighbours are 2.73 Å apart. A Löwdin charge depends on its basis, and suits only a comparison of the two places.", "clean_core": {"atoms_unlike_the_crystal's_by_common_neighbour_analysis_in_7.73_ang_of_line": {"other": 12}}, "at_the_core": {"ang_from_the_core's_middle": 1.8, "side": "away from the extra half-plane (stretched)", "clean_site's_Voronoi_volume_percent_over_the_crystal's": 16.7, "nearest_atoms": "12 W at 2.74–3.42 Å", "ang_off_its_site": 0.13, "host_atoms_that_moved_over_0.3_bonds": 0, "Lowdin_charge_e": 0.04, "moment_added_to_the_cell_muB": 0.0, "atoms": ["Sb 0.00 0.00 0.00", "W 1.04 2.15 -1.33", "W -1.06 2.15 1.34", "W 0.39 -2.39 1.31", "W -0.45 -2.39 -1.29", "W 1.33 -0.05 2.63", "W -1.35 -0.05 -2.62", "W 2.03 2.15 1.30", "W -2.06 2.15 -1.29", "W 3.29 0.04 0.04", "W -3.33 0.04 -0.03", "W 2.07 -2.36 -1.24", "W -2.13 -2.37 1.25", "W 2.31 0.00 -2.54", "W -2.34 -0.01 2.55", "W 2.90 -2.27 1.35", "W -2.96 -2.29 -1.34"]}, "in_the_perfect_crystal": {"nearest_atoms": "14 W at 2.78–3.17 Å", "ang_off_its_site": 0.0, "host_atoms_that_moved_over_0.3_bonds": 0, "Lowdin_charge_e": 0.11, "moment_added_to_the_cell_muB": 0.0, "atoms": ["Sb 0.00 0.00 0.00", "W 0.94 0.00 2.62", "W -0.94 0.00 -2.62", "W -0.93 2.28 1.31", "W 0.93 -2.28 -1.31", "W -0.93 -2.28 1.32", "W 0.93 2.28 -1.32", "W -2.79 0.00 -0.01", "W 2.79 0.00 0.01", "W 1.83 0.00 -2.57", "W -1.83 0.00 2.57", "W 1.83 2.24 1.29", "W -1.83 -2.24 -1.29", "W -1.83 2.24 -1.29", "W 1.83 -2.24 1.29"]}}, "run_times": ["PBEsol relaxation of the host alone in the dipole's cell, with a search for lower electronic states, in our DFT code (609 atoms): 160 s on one H200.", "a search of a defect's sites and shapes, with the learned potential PET-MAD, 2 runs (216 to 609 atoms): 81 to 167 s each on 16 vCPUs (AMD EPYC, Intel Xeon).", "PBEsol relaxation of the defect in the dipole's cell, with a search for lower electronic states, in our DFT code, 5 runs (609 atoms): 127 to 131 s each on one H100.", "PBEsol single point of the host alone in the dipole's cell, on a finer mesh, in our DFT code (609 atoms): 91 s on one H200.", "PBEsol single point of the defect in the dipole's cell, on a finer mesh, in our DFT code, 2 runs (609 atoms): 90 to 97 s each on one H100.", "r²SCAN single point of the defect in the dipole's cell, with a search for lower electronic states, in our DFT code (609 atoms): 196 s on one H100.", "r²SCAN single point of the host alone in the dipole's cell, with a search for lower electronic states, in our DFT code (609 atoms): 192 s on one H200.", "RPBE single point of the defect in the dipole's cell, with a search for lower electronic states, in our DFT code (609 atoms): 107 s on one H100.", "RPBE single point of the host alone in the dipole's cell, with a search for lower electronic states, in our DFT code (609 atoms): 109 s on one H200.", "PBEsol relaxation of the host alone in the perfect supercell, with a search for lower electronic states, in our DFT code (216 atoms): 879 s on 8 vCPUs (AMD EPYC).", "PBEsol relaxation of the defect in the perfect supercell, with a search for lower electronic states, in our DFT code (216 atoms): 23 s on one H100.", "PBEsol single point of the host alone in the perfect supercell, on a finer mesh, in our DFT code (216 atoms): 26 s on one H200.", "PBEsol single point of the defect in the perfect supercell, on a finer mesh, in our DFT code (216 atoms): 24 s on one H100.", "r²SCAN single point of the defect in the perfect supercell, with a search for lower electronic states, in our DFT code (216 atoms): 34 s on one H100.", "r²SCAN single point of the host alone in the perfect supercell, with a search for lower electronic states, in our DFT code (216 atoms): 1,447 s on 8 vCPUs (AMD EPYC).", "RPBE single point of the defect in the perfect supercell, with a search for lower electronic states, in our DFT code (216 atoms): 20 s on one H100.", "RPBE single point of the host alone in the perfect supercell, with a search for lower electronic states, in our DFT code (216 atoms): 934 s on 8 vCPUs (AMD EPYC)."]}